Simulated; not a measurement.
{"material": "P2/c MgWO₄(010) on I4₁/a SrMoO₄(101)", "family": "junctions of semiconductors and insulators", "design": {"substrate": "SrMoO4", "film": "MgWO4", "fit": 1}, "method": "One abrupt interface between two stoichiometric slabs in vacuum, at 0 K, with the film strained to the substrate. Indices are on the axes of each space group's standard setting. Each crystal was relaxed beforehand in r²SCAN+rVV10 in VASP. The learned potential PET-MAD ranked its faces and endings, and with D3 chose the arrangement, and but for magnetic metals and some other magnets set the film's thinning and inner displacements and each slab's far face, which DFT holds as they are. r²SCAN+rVV10 in our DFT code (PAW, 480 eV, dipole correction) relaxed up to 6 Å on each side of the interface, and the same atoms of each slab alone, for up to three pairs of endings. The values are those of the pair with the highest work of separation less the cost of its two cuts, which is the potential's less what the bare slabs gain in DFT. Band edges are those of the unstrained bulk crystals in HSE06, plus any spin–orbit shift from r²SCAN in VASP, lined up by the atoms' potentials in each slab's middle, and followed to the interface along any field there.", "check_against_measurements": {"summary": "The valence offsets were compared with published measurements on 103 pairs, whatever face was measured, and the conduction offsets on 40, many of them derived from measured gaps. They were 0.91 and 0.93 eV off (root mean square). Half of the valence offsets were within 0.38 eV, but 19 missed by over 1 eV, and the worst by 3.9 eV. Sorted afterwards, those with a face that is said to be made neutral by a partly filled plane, or with a warning of a field, did no better than predicting no change, and those with a gap of over 6 eV were about 1.2 eV off. The work and the dipole are unchecked. About a fifth of the library was added after this comparison: most of its magnets, ordered alloys and semimetals, every crystal of over 24 atoms, and those with Pr, Nd or a noble gas.", "properties": {"valence offset": {"bar": "missed, with a mean error in a change of 0.92 eV, against a bar of 0.35 and 1.76 for predicting no change", "least_change_taken_as_resolved": "0.95 eV"}, "conduction offset": {"bar": "missed, with a mean error in a change of 0.70 eV, against a bar of 0.35 and 1.42 for predicting no change", "least_change_taken_as_resolved": "0.95 eV"}}}, "known_limit": "Our DFT code often warns that a k-mesh, which is shifted off Γ, lacks the crystal's symmetry. For 107 bulk crystals with that warning, the HSE06 gaps were within 0.1 eV of VASP's. Its effect on the slabs is untested.", "warnings": ["Nothing tests how far the two crystals would react in time, or whether this interface could be grown. Other faces, endings or oxygen contents can give very different values."], "substrate": {"formula": "SrMoO4", "space_group": "I4_1/a", "lattice_lengths_A": [5.392, 5.392, 11.893], "face": "(101)", "cells_in_the_ending": 1, "outer_planes_before_relaxing": "SrO, O at 0.5 Å, O at 0.9 Å, MoO at 1.4 Å", "on_the_relaxed_bare_face": "each element's outermost atom lies at a depth of 0.0 Å for O, 0.3 Å for Sr and 1.2 Å for Mo", "hse06_gap_eV": 5.18, "r2scan_rvv10_gap_without_spin_orbit_coupling_eV": 4.1, "spin_orbit_coupling_included": true, "bare_ionisation_energy_eV": 6.68, "bare_electron_affinity_eV": 1.5}, "film": {"formula": "MgWO4", "space_group": "P2/c", "lattice_lengths_A": [4.658, 5.651, 4.908], "face": "(010)", "cells_in_the_ending": 1, "outer_planes_before_relaxing": "MgO₂, W at 1.1 Å, O₂ at 1.5 Å, O₂ at 2.7 Å", "on_the_relaxed_bare_face": "each element's outermost atom lies at a depth of 0.0 Å for O, 0.6 Å for Mg and 1.1 Å for W", "note": "The lattice lengths are the unstrained crystal's, and the bare levels the strained film's.", "hse06_gap_eV": 4.81, "r2scan_rvv10_gap_without_spin_orbit_coupling_eV": 3.78, "spin_orbit_coupling_included": true, "bare_ionisation_energy_eV": 8.32, "bare_electron_affinity_eV": 3.51}, "fit": "3 cells of MgWO₄(010) on 2 of SrMoO₄(101), with [10-1] along [11-1], in 70.4 Å² and 240 atoms; the film is strained by +4.0% and −1.3% in the plane and −1.1% along its normal", "values": {"valence_offset_eV": -0.58, "conduction_offset_eV": -0.95, "work_of_separation_J_per_m2": 0.74, "shortest_distance_across_A": 2.08, "interface_dipole_eV": 1.06, "alignment": "staggered (type II), with the lower conduction edge in MgWO₄ and the higher valence edge in SrMoO₄"}, "standard_errors": {}, "definitions": {"valence_offset_eV": "The film's valence edge less the substrate's.", "conduction_offset_eV": "The film's conduction edge less the substrate's.", "work_of_separation_J_per_m2": "The energy to part the interface into two relaxed slabs, with the film still strained.", "shortest_distance_across_A": "The shortest distance between an atom of the substrate and one of the film.", "interface_dipole_eV": "How far joining raises the film's levels against the substrate's, from where a common vacuum level puts them."}, "search": ["the learned potential PET-MAD, with D3's dispersion, relaxed 32 placings, and has a work of separation of 0.76 J/m² for this one", "SrMoO₄ ends, before relaxing and in one cell of its face, in SrO, O at 0.5 Å, O at 0.9 Å, MoO at 1.4 Å", "MgWO₄ ends, before relaxing and in one cell of its face, in MgO₂, W at 1.1 Å, O₂ at 1.5 Å, O₂ at 2.7 Å"], "other_endings": [], "bonding": "shortest distance across 2.08 Å (Mg–O, the film's atom first); contacts within 1.17 times their covalent radii and 0.7 Å of both atoms' shortest: Mg–O 2.8 per nm² at 2.08–2.12 Å, O–Sr 5.7 per nm² at 2.55–2.59 Å", "structure": {"cell_A": [[-2.696, 6.529, 0.0], [-8.088, -6.529, 0.0], [0.0, 0.0, 56.0]], "symbols": "Sr O O O Mo O O Mo O O O Sr Sr O O O Mo O O Mo O O O Sr Sr O O O Mo O O Mo O O O Sr Sr O O O Mo O O Mo O O O Sr Sr O O O Mo O O Mo O O O Sr Sr O O O Mo O O Mo O O O Sr Sr O O O Mo O O Mo O O O Sr Sr O O O Mo O O Mo O O O Sr O O Mg W O O O O W Mg O O O O Mg W O O O O W Mg O O O O Mg W O O O O W Mg O O O O Mg W O O O O W Mg O O O O Mg W O O O O W Mg O O O O Mg W O O O O W Mg O O O O Mg W O O O O W Mg O O O O Mg W O O O O W Mg O O O O Mg W O O O O W Mg O O O O Mg W O O O O W Mg O O O O Mg W O O O O W Mg O O O O Mg W O O O O W Mg O O", "substrate_atoms": 96, "positions_from_the_learned_potential_A": [[-2.64, 1.5, 7.59], [-6.44, -0.4, 7.29], [-2.08, 3.85, 7.67], [-7.42, -3.73, 8.2], [-2.69, 5.31, 8.43], [-9.39, -0.14, 8.76], [-1.27, 1.33, 9.58], [-8.08, -3.98, 9.8], [-6.2, -1.6, 9.98], [-8.85, -2.56, 10.54], [-4.06, 1.98, 10.85], [-8.09, -0.19, 11.01], [-2.7, 3.67, 12.23], [-1.27, 1.54, 12.36], [-10.02, -0.45, 12.7], [-7.33, -1.38, 13.12], [-8.09, -5.57, 13.45], [-4.12, 2.17, 13.74], [-9.36, -2.95, 14.39], [-8.09, -1.74, 14.68], [-0.76, 0.6, 15.02], [-8.85, -0.33, 15.44], [-6.82, -2.32, 15.78], [-2.7, 2.08, 15.91], [-2.7, 5.9, 17.14], [-9.36, -2.76, 17.27], [-4.63, 1.77, 17.61], [-1.93, 0.85, 18.03], [-8.09, -3.34, 18.36], [-6.82, -2.13, 18.65], [-9.36, -0.73, 19.3], [-2.7, 0.48, 19.59], [-8.85, -3.71, 19.93], [-3.46, 1.9, 20.35], [-6.83, -0.11, 20.68], [-2.68, 4.29, 20.87], [-8.05, -4.91, 22.08], [-9.45, -0.56, 22.3], [-7.35, -2.51, 22.52], [-1.84, 2.95, 23.12], [-8.11, -1.12, 23.32], [-1.47, 0.14, 23.52], [-4.21, 1.63, 24.13], [-2.82, 2.64, 24.57], [-8.76, -1.4, 24.93], [-3.42, 4.17, 25.11], [-2.05, 1.75, 25.95], [-5.43, 0.02, 25.48], [-8.03, 1.5, 7.59], [-1.05, -0.4, 7.29], [-4.77, -2.68, 7.67], [-4.72, 2.8, 8.2], [-5.39, -1.22, 8.43], [-3.99, -0.14, 8.76], [-6.66, 1.33, 9.58], [-5.38, 2.55, 9.8], [-3.5, 4.92, 9.98], [-3.46, -2.56, 10.54], [-6.76, -4.55, 10.85], [-2.7, -0.19, 11.01], [-5.39, -2.86, 12.23], [-6.66, 1.54, 12.36], [-4.63, -0.45, 12.7], [-1.93, -1.38, 13.12], [-5.39, 0.96, 13.45], [-6.82, -4.36, 13.74], [-3.97, -2.95, 14.39], [-2.7, -1.74, 14.68], [-6.15, 0.6, 15.02], [-3.46, -0.33, 15.44], [-4.12, 4.21, 15.78], [-8.09, 2.08, 15.91], [-5.39, -0.63, 17.14], [-3.97, -2.76, 17.27], [-7.33, -4.76, 17.61], [-7.33, 0.85, 18.03], [-5.39, 3.19, 18.36], [-4.12, 4.4, 18.65], [-3.97, -0.73, 19.3], [-8.09, 0.48, 19.59], [-6.15, 2.82, 19.93], [-6.15, -4.63, 20.35], [-1.42, -0.09, 20.68], [-5.39, -2.23, 20.86], [-5.42, 1.6, 21.98], [-4.02, -0.54, 22.19], [-4.64, 4.01, 22.45], [-4.6, -3.53, 23.02], [-2.7, -1.11, 23.24], [-6.89, 0.16, 23.52], [-6.68, -4.94, 24.43], [-5.33, -3.79, 24.62], [-3.41, -1.41, 24.81], [-6.05, -2.31, 25.14], [-6.83, 2.19, 25.87], [-2.75, 6.48, 25.55], [-8.75, 0.45, 48.71], [-6.21, 1.77, 48.7], [-6.13, -2.16, 48.06], [-7.48, 1.1, 47.65], [-6.54, -0.48, 47.16], [-3.92, 0.53, 47.16], [-6.17, 1.62, 45.97], [-8.77, 0.6, 45.97], [-5.22, 0.03, 45.53], [-6.57, 3.29, 44.76], [-4.06, 0.81, 44.42], [-6.37, -0.76, 44.42], [-8.62, 0.34, 43.1], [-6.31, 1.89, 43.1], [-6.12, -2.15, 42.79], [-7.47, 1.11, 41.97], [-6.49, -0.49, 41.57], [-3.94, 0.54, 41.57], [-6.19, 1.63, 40.36], [-8.74, 0.6, 40.36], [-5.22, 0.03, 39.96], [-6.56, 3.29, 39.14], [-4.06, 0.8, 38.84], [-6.38, -0.75, 38.83], [-8.62, 0.34, 37.51], [-6.31, 1.89, 37.51], [-6.12, -2.15, 37.2], [-7.47, 1.11, 36.38], [-6.49, -0.49, 35.98], [-3.94, 0.54, 35.98], [-6.19, 1.63, 34.77], [-8.74, 0.6, 34.77], [-5.22, 0.03, 34.37], [-6.56, 3.29, 33.55], [-4.06, 0.8, 33.25], [-6.38, -0.75, 33.24], [-8.59, 0.31, 31.9], [-6.3, 1.91, 31.92], [-6.13, -2.15, 31.64], [-7.47, 1.18, 30.8], [-6.53, -0.53, 30.4], [-4.0, 0.49, 30.37], [-6.28, 1.58, 29.18], [-8.8, 0.56, 29.21], [-5.34, -0.14, 28.81], [-6.64, 3.04, 27.8], [-4.21, 0.64, 27.64], [-6.6, -0.7, 27.65], [-2.46, 2.63, 48.71], [-8.01, -2.58, 48.7], [-10.63, 0.02, 48.06], [-9.28, -3.25, 47.65], [-8.34, -4.83, 47.16], [-5.71, -3.83, 47.16], [-7.96, -2.73, 45.97], [-2.48, 2.78, 45.97], [-7.02, -4.32, 45.53], [-8.36, -1.06, 44.76], [-5.86, -3.54, 44.42], [-8.17, -5.12, 44.42], [-2.33, 2.51, 43.1], [-8.1, -2.46, 43.1], [-10.61, 0.02, 42.79], [-9.26, -3.24, 41.97], [-8.29, -4.84, 41.57], [-5.74, -3.81, 41.57], [-7.99, -2.72, 40.36], [-2.45, 2.77, 40.36], [-7.02, -4.33, 39.96], [-8.36, -1.06, 39.14], [-5.86, -3.55, 38.84], [-8.17, -5.1, 38.83], [-2.33, 2.51, 37.51], [-8.1, -2.46, 37.51], [-10.61, 0.02, 37.2], [-9.26, -3.24, 36.38], [-8.29, -4.84, 35.98], [-5.74, -3.81, 35.98], [-7.99, -2.72, 34.77], [-2.45, 2.77, 34.77], [-7.02, -4.33, 34.37], [-8.36, -1.06, 33.55], [-5.86, -3.55, 33.25], [-8.17, -5.1, 33.24], [-2.36, 2.48, 31.9], [-8.13, -2.47, 31.92], [-10.59, 0.02, 31.62], [-9.3, -3.23, 30.81], [-8.33, -4.86, 30.43], [-5.8, -3.84, 30.44], [-8.09, -2.8, 29.18], [-2.54, 2.75, 29.14], [-7.12, -4.43, 28.78], [-8.47, -1.13, 28.3], [-5.96, -3.65, 27.72], [-8.28, -5.21, 27.68], [-4.26, -1.72, 48.71], [-1.72, -0.41, 48.7], [-4.34, 2.2, 48.06], [-2.99, -1.07, 47.65], [-4.74, 3.87, 47.16], [-2.12, 4.88, 47.16], [-1.67, -0.56, 45.97], [-4.28, -1.57, 45.97], [-3.42, 4.38, 45.53], [-2.07, 1.11, 44.76], [-2.26, 5.16, 44.42], [-4.58, 3.59, 44.42], [-4.13, -1.84, 43.1], [-1.81, -0.29, 43.1], [-4.32, 2.2, 42.79], [-2.97, -1.06, 41.97], [-4.7, 3.86, 41.57], [-2.15, 4.89, 41.57], [-1.7, -0.55, 40.36], [-4.25, -1.58, 40.36], [-3.42, 4.38, 39.96], [-2.07, 1.11, 39.14], [-2.26, 5.15, 38.84], [-4.58, 3.6, 38.83], [-4.13, -1.84, 37.51], [-1.81, -0.29, 37.51], [-4.32, 2.2, 37.2], [-2.97, -1.06, 36.38], [-4.7, 3.86, 35.98], [-2.15, 4.89, 35.98], [-1.7, -0.55, 34.77], [-4.25, -1.58, 34.77], [-3.42, 4.38, 34.37], [-2.07, 1.11, 33.55], [-2.26, 5.15, 33.25], [-4.58, 3.6, 33.24], [-4.12, -1.87, 31.86], [-1.82, -0.28, 31.88], [-4.33, 2.19, 31.59], [-2.97, -1.05, 30.76], [-4.67, 3.87, 30.37], [-2.15, 4.88, 30.38], [-1.82, -0.57, 29.08], [-4.34, -1.68, 29.1], [-3.53, 4.32, 28.7], [-2.26, 1.19, 27.94], [-2.27, 5.08, 27.66], [-4.71, 3.63, 27.61]], "relaxed_positions_A": [[-2.64, 1.5, 7.59], [-6.44, -0.4, 7.29], [-2.08, 3.85, 7.67], [-7.42, -3.73, 8.2], [-2.69, 5.31, 8.43], [-9.39, -0.14, 8.76], [-1.27, 1.33, 9.58], [-8.08, -3.98, 9.8], [-6.2, -1.6, 9.98], [-8.85, -2.56, 10.54], [-4.06, 1.98, 10.85], [-8.09, -0.19, 11.01], [-2.7, 3.67, 12.23], [-1.27, 1.54, 12.36], [-10.02, -0.45, 12.7], [-7.33, -1.38, 13.12], [-8.09, -5.57, 13.45], [-4.12, 2.17, 13.74], [-9.36, -2.95, 14.39], [-8.09, -1.74, 14.68], [-0.76, 0.6, 15.02], [-8.85, -0.33, 15.44], [-6.82, -2.32, 15.78], [-2.7, 2.08, 15.91], [-2.7, 5.9, 17.14], [-9.36, -2.76, 17.27], [-4.63, 1.77, 17.61], [-1.93, 0.85, 18.03], [-8.09, -3.34, 18.36], [-6.82, -2.13, 18.65], [-9.36, -0.73, 19.3], [-2.7, 0.48, 19.59], [-8.85, -3.71, 19.93], [-3.46, 1.9, 20.35], [-6.83, -0.12, 20.69], [-2.68, 4.29, 20.86], [-8.05, -4.91, 22.06], [-9.46, -0.56, 22.32], [-7.34, -2.5, 22.52], [-1.82, 2.97, 23.11], [-8.1, -1.12, 23.33], [-1.48, 0.17, 23.51], [-4.19, 1.65, 24.12], [-2.8, 2.65, 24.56], [-8.74, -1.4, 24.95], [-3.41, 4.18, 25.1], [-2.02, 1.77, 25.93], [-5.41, 0.03, 25.45], [-8.03, 1.5, 7.59], [-1.05, -0.4, 7.29], [-4.77, -2.68, 7.67], [-4.72, 2.8, 8.2], [-5.39, -1.22, 8.43], [-3.99, -0.14, 8.76], [-6.66, 1.33, 9.58], [-5.38, 2.55, 9.8], [-3.5, 4.92, 9.98], [-3.46, -2.56, 10.54], [-6.76, -4.55, 10.85], [-2.7, -0.19, 11.01], [-5.39, -2.86, 12.23], [-6.66, 1.54, 12.36], [-4.63, -0.45, 12.7], [-1.93, -1.38, 13.12], [-5.39, 0.96, 13.45], [-6.82, -4.36, 13.74], [-3.97, -2.95, 14.39], [-2.7, -1.74, 14.68], [-6.15, 0.6, 15.02], [-3.46, -0.33, 15.44], [-4.12, 4.21, 15.78], [-8.09, 2.08, 15.91], [-5.39, -0.63, 17.14], [-3.97, -2.76, 17.27], [-7.33, -4.76, 17.61], [-7.33, 0.85, 18.03], [-5.39, 3.19, 18.36], [-4.12, 4.4, 18.65], [-3.97, -0.73, 19.3], [-8.09, 0.48, 19.59], [-6.15, 2.82, 19.93], [-6.15, -4.63, 20.35], [-1.42, -0.09, 20.68], [-5.39, -2.23, 20.85], [-5.42, 1.61, 21.97], [-4.03, -0.54, 22.2], [-4.63, 4.02, 22.45], [-4.58, -3.52, 23.01], [-2.7, -1.11, 23.24], [-6.89, 0.18, 23.51], [-6.67, -4.93, 24.41], [-5.32, -3.78, 24.61], [-3.4, -1.42, 24.82], [-6.04, -2.3, 25.12], [-6.83, 2.19, 25.86], [-2.74, 6.49, 25.52], [-8.8, 0.42, 48.7], [-6.27, 1.74, 48.69], [-6.19, -2.19, 48.05], [-7.54, 1.07, 47.64], [-6.59, -0.51, 47.15], [-3.97, 0.49, 47.15], [-6.22, 1.59, 45.96], [-8.82, 0.57, 45.96], [-5.28, -0.0, 45.52], [-6.62, 3.26, 44.75], [-4.12, 0.78, 44.41], [-6.43, -0.8, 44.41], [-8.68, 0.3, 43.09], [-6.36, 1.86, 43.09], [-6.17, -2.19, 42.78], [-7.52, 1.08, 41.96], [-6.55, -0.52, 41.56], [-4.0, 0.51, 41.56], [-6.24, 1.6, 40.35], [-8.79, 0.56, 40.35], [-5.27, -0.01, 39.95], [-6.62, 3.25, 39.13], [-4.11, 0.77, 38.83], [-6.43, -0.78, 38.82], [-8.68, 0.3, 37.5], [-6.36, 1.86, 37.5], [-6.17, -2.19, 37.19], [-7.52, 1.08, 36.37], [-6.55, -0.52, 35.97], [-4.0, 0.51, 35.97], [-6.24, 1.6, 34.76], [-8.79, 0.56, 34.76], [-5.27, -0.01, 34.36], [-6.62, 3.25, 33.54], [-4.11, 0.77, 33.24], [-6.43, -0.78, 33.23], [-8.65, 0.28, 31.9], [-6.35, 1.88, 31.9], [-6.18, -2.19, 31.61], [-7.51, 1.11, 30.78], [-6.56, -0.55, 30.38], [-4.03, 0.47, 30.35], [-6.27, 1.58, 29.16], [-8.8, 0.55, 29.18], [-5.32, -0.1, 28.78], [-6.63, 3.06, 27.79], [-4.17, 0.63, 27.6], [-6.57, -0.69, 27.63], [-2.51, 2.59, 48.7], [-8.07, -2.62, 48.69], [-10.68, -0.01, 48.05], [-9.33, -3.28, 47.64], [-8.39, -4.87, 47.15], [-5.77, -3.86, 47.15], [-8.02, -2.77, 45.96], [-2.53, 2.75, 45.96], [-7.07, -4.36, 45.52], [-8.42, -1.1, 44.75], [-5.91, -3.57, 44.41], [-8.23, -5.15, 44.41], [-2.39, 2.48, 43.09], [-8.16, -2.5, 43.09], [-10.66, -0.01, 42.78], [-9.32, -3.27, 41.96], [-8.35, -4.88, 41.56], [-5.8, -3.85, 41.56], [-8.04, -2.76, 40.35], [-2.5, 2.74, 40.35], [-7.07, -4.36, 39.95], [-8.42, -1.1, 39.13], [-5.91, -3.59, 38.83], [-8.23, -5.14, 38.82], [-2.39, 2.48, 37.5], [-8.16, -2.5, 37.5], [-10.66, -0.01, 37.19], [-9.32, -3.27, 36.37], [-8.35, -4.88, 35.97], [-5.8, -3.85, 35.97], [-8.04, -2.76, 34.76], [-2.5, 2.74, 34.76], [-7.07, -4.36, 34.36], [-8.42, -1.1, 33.54], [-5.91, -3.59, 33.24], [-8.23, -5.14, 33.23], [-2.4, 2.45, 31.89], [-8.18, -2.49, 31.9], [-10.65, -0.01, 31.59], [-9.34, -3.27, 30.79], [-8.36, -4.88, 30.41], [-5.83, -3.87, 30.42], [-8.09, -2.8, 29.16], [-2.55, 2.75, 29.13], [-7.1, -4.4, 28.77], [-8.44, -1.14, 28.22], [-5.94, -3.64, 27.7], [-8.25, -5.2, 27.67], [-4.31, -1.76, 48.7], [-1.78, -0.44, 48.69], [-4.39, 2.16, 48.05], [-3.04, -1.11, 47.64], [-4.8, 3.84, 47.15], [-2.17, 4.84, 47.15], [-1.73, -0.59, 45.96], [-4.33, -1.61, 45.96], [-3.48, 4.35, 45.52], [-2.13, 1.08, 44.75], [-2.32, 5.13, 44.41], [-4.63, 3.56, 44.41], [-4.18, -1.87, 43.09], [-1.87, -0.32, 43.09], [-4.37, 2.17, 42.78], [-3.03, -1.1, 41.96], [-4.75, 3.83, 41.56], [-2.2, 4.86, 41.56], [-1.75, -0.58, 40.35], [-4.3, -1.61, 40.35], [-3.48, 4.34, 39.95], [-2.13, 1.08, 39.13], [-2.32, 5.12, 38.83], [-4.63, 3.57, 38.82], [-4.18, -1.87, 37.5], [-1.87, -0.32, 37.5], [-4.37, 2.17, 37.19], [-3.03, -1.1, 36.37], [-4.75, 3.83, 35.97], [-2.2, 4.86, 35.97], [-1.75, -0.58, 34.76], [-4.3, -1.61, 34.76], [-3.48, 4.34, 34.36], [-2.13, 1.08, 33.54], [-2.32, 5.12, 33.24], [-4.63, 3.57, 33.23], [-4.17, -1.9, 31.85], [-1.88, -0.31, 31.86], [-4.38, 2.16, 31.56], [-3.02, -1.1, 30.74], [-4.71, 3.85, 30.35], [-2.2, 4.86, 30.36], [-1.8, -0.57, 29.07], [-4.34, -1.68, 29.09], [-3.52, 4.34, 28.69], [-2.22, 1.19, 27.92], [-2.26, 5.07, 27.63], [-4.7, 3.64, 27.6]], "largest_force_eV_per_A": 0.062}, "run_times": ["structure search with the learned potential PET-MAD and D3 (240 atoms): 470 s on 16 vCPUs (Intel Xeon).", "r²SCAN+rVV10 potentials and edges of a bulk crystal in our DFT code, 2 runs (12 atoms): 5 to 10 s each on 16 vCPUs (AMD EPYC, Intel Xeon).", "HSE06 band edges of a bulk crystal in our DFT code, 2 runs (12 atoms): 11 to 13 s each on 16 vCPUs (AMD EPYC).", "r²SCAN+rVV10 relaxation of a slab in our DFT code, 3 runs (96 to 240 atoms): 85 to 1,498 s each on 16 vCPUs (AMD EPYC).", "r²SCAN+rVV10 single point of a slab in our DFT code, 3 runs (96 to 240 atoms): 76 to 246 s each on 16 vCPUs (AMD EPYC, Intel Xeon)."]}